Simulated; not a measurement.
{"material": "P-3m1 HfSe₂(0001) on R-3c Ga₂O₃(0001)", "family": "junctions of semiconductors and insulators", "design": {"substrate": "Ga2O3 R-3c", "film": "HfSe2", "fit": 1}, "method": "One abrupt interface between two stoichiometric slabs in vacuum, at 0 K, with the film strained to the substrate. Indices are on the axes of each space group's standard setting. Each crystal was relaxed beforehand in r²SCAN+rVV10 in VASP. The learned potential PET-MAD ranked its faces and endings, and with D3 chose the arrangement, and but for magnetic metals and some other magnets set the film's thinning and inner displacements and each slab's far face, which DFT holds as they are. r²SCAN+rVV10 in our DFT code (PAW, 480 eV, dipole correction) relaxed up to 6 Å on each side of the interface, and the same atoms of each slab alone, for up to three pairs of endings. The values are those of the pair with the highest work of separation less the cost of its two cuts, which is the potential's less what the bare slabs gain in DFT. Band edges are those of the unstrained bulk crystals in HSE06, plus any spin–orbit shift from r²SCAN in VASP, lined up by the atoms' potentials in each slab's middle, and followed to the interface along any field there.", "check_against_measurements": {"summary": "The valence offsets were compared with published measurements on 103 pairs, whatever face was measured, and the conduction offsets on 40, many of them derived from measured gaps. They were 0.91 and 0.93 eV off (root mean square). Half of the valence offsets were within 0.38 eV, but 19 missed by over 1 eV, and the worst by 3.9 eV. Sorted afterwards, those with a face that is said to be made neutral by a partly filled plane, or with a warning of a field, did no better than predicting no change, and those with a gap of over 6 eV were about 1.2 eV off. The work and the dipole are unchecked. About a fifth of the library was added after this comparison: most of its magnets, ordered alloys and semimetals, every crystal of over 24 atoms, and those with Pr, Nd or a noble gas.", "properties": {"valence offset": {"bar": "missed, with a mean error in a change of 0.92 eV, against a bar of 0.35 and 1.76 for predicting no change", "least_change_taken_as_resolved": "0.95 eV"}, "conduction offset": {"bar": "missed, with a mean error in a change of 0.70 eV, against a bar of 0.35 and 1.42 for predicting no change", "least_change_taken_as_resolved": "0.95 eV"}}}, "known_limit": "Our DFT code often warns that a k-mesh, which is shifted off Γ, lacks the crystal's symmetry. For 107 bulk crystals with that warning, the HSE06 gaps were within 0.1 eV of VASP's. Its effect on the slabs is untested.", "warnings": ["Nothing tests how far the two crystals would react in time, or whether this interface could be grown. Other faces, endings or oxygen contents can give very different values."], "substrate": {"formula": "Ga2O3", "space_group": "R-3c", "lattice_lengths_A": [4.985, 4.985, 13.421], "face": "(0001)", "cells_in_the_ending": 1, "outer_planes_before_relaxing": "Ga, O₃ at 0.8 Å, Ga at 1.6 Å, Ga at 2.2 Å", "on_the_relaxed_bare_face": "each element's outermost atom lies at a depth of 0.0 Å for Ga and 0.1 Å for O", "hse06_gap_eV": 4.63, "r2scan_rvv10_gap_without_spin_orbit_coupling_eV": 3.53, "spin_orbit_coupling_included": true, "bare_ionisation_energy_eV": 7.95, "bare_electron_affinity_eV": 3.31}, "film": {"formula": "HfSe2", "space_group": "P-3m1", "lattice_lengths_A": [3.755, 3.755, 6.19], "face": "(0001)", "cells_in_the_ending": 1, "outer_planes_before_relaxing": "Se, Hf at 1.6 Å", "on_the_relaxed_bare_face": "each element's outermost atom lies at a depth of 0.0 Å for Se and 1.5 Å for Hf", "note": "The lattice lengths are the unstrained crystal's, and the bare levels the strained film's.", "hse06_gap_eV": 1.0, "r2scan_rvv10_gap_without_spin_orbit_coupling_eV": 0.78, "spin_orbit_coupling_included": true, "bare_ionisation_energy_eV": 5.89, "bare_electron_affinity_eV": 4.89}, "fit": "7 cells of HfSe₂(0001) on 4 of Ga₂O₃(0001), with [41-50] along [1-210], in 86.1 Å² and 244 atoms; the film is strained by +0.4% and +0.4% in the plane and −0.1% along its normal", "values": {"valence_offset_eV": 1.41, "conduction_offset_eV": -2.23, "work_of_separation_J_per_m2": 0.4, "shortest_distance_across_A": 2.9, "interface_dipole_eV": -0.64, "alignment": "straddling (type I), with the lower conduction edge in HfSe₂ and the higher valence edge in HfSe₂"}, "standard_errors": {}, "definitions": {"valence_offset_eV": "The film's valence edge less the substrate's.", "conduction_offset_eV": "The film's conduction edge less the substrate's.", "work_of_separation_J_per_m2": "The energy to part the interface into two relaxed slabs, with the film still strained.", "shortest_distance_across_A": "The shortest distance between an atom of the substrate and one of the film.", "interface_dipole_eV": "How far joining raises the film's levels against the substrate's, from where a common vacuum level puts them."}, "search": ["the learned potential PET-MAD, with D3's dispersion, relaxed 32 placings, and has a work of separation of 0.43 J/m² for this one", "Ga₂O₃ ends, before relaxing and in one cell of its face, in Ga, O₃ at 0.8 Å, Ga at 1.6 Å, Ga at 2.2 Å", "HfSe₂ ends, before relaxing and in one cell of its face, in Se, Hf at 1.6 Å"], "other_endings": [], "bonding": "shortest distance across 2.90 Å (Se–Ga, the film's atom first); contacts within 1.17 times their covalent radii and 0.7 Å of both atoms' shortest: none", "structure": {"cell_A": [[9.971, 0.0, 0.0], [-4.985, 8.635, 0.0], [0.0, 0.0, 53.76]], "symbols": "Ga O O O Ga Ga O O O Ga Ga O O O Ga Ga O O O Ga Ga O O O Ga Ga O O O Ga Ga O O O Ga Ga O O O Ga Ga O O O Ga Ga O O O Ga Ga O O O Ga Ga O O O Ga Ga O O O Ga Ga O O O Ga Ga O O O Ga Ga O O O Ga Ga O O O Ga Ga O O O Ga Ga O O O Ga Ga O O O Ga Ga O O O Ga Ga O O O Ga Ga O O O Ga Ga O O O Ga Ga O O O Ga Ga O O O Ga Ga O O O Ga Ga O O O Ga Ga O O O Ga Ga O O O Ga Ga O O O Ga Ga O O O Ga Se Hf Se Se Hf Se Se Hf Se Se Hf Se Se Hf Se Se Hf Se Se Hf Se Se Hf Se Se Hf Se Se Hf Se Se Hf Se Se Hf Se Se Hf Se Se Hf Se Se Hf Se Se Hf Se Se Hf Se Se Hf Se Se Hf Se Se Hf Se Se Hf Se Se Hf Se Se Hf Se Se Hf Se Se Hf Se Se Hf Se Se Hf Se Se Hf Se", "substrate_atoms": 160, "positions_from_the_learned_potential_A": [[-0.0, 2.88, 6.66], [1.77, 2.94, 6.8], [-0.94, 4.38, 6.8], [4.15, 1.32, 6.8], [2.49, 1.44, 7.69], [2.49, 4.32, 8.04], [3.26, 2.78, 9.04], [0.95, 1.43, 9.04], [3.27, 0.11, 9.04], [-0.0, 2.88, 9.9], [2.49, 1.44, 10.46], [-0.76, 1.57, 11.29], [1.51, 2.88, 11.29], [-0.76, 4.19, 11.29], [2.49, 4.32, 12.11], [-0.0, 2.88, 12.7], [0.76, 1.31, 13.53], [0.98, 4.32, 13.53], [3.25, 3.01, 13.53], [2.49, 1.44, 14.35], [2.49, 4.32, 14.94], [1.74, 0.13, 15.76], [4.01, 1.44, 15.76], [1.74, 2.75, 15.76], [-0.0, 2.88, 16.59], [2.49, 1.44, 17.18], [0.77, 4.19, 17.99], [-1.51, 2.89, 17.98], [0.76, 1.56, 17.99], [2.49, 4.32, 18.84], [0.01, 2.89, 19.4], [1.74, 2.98, 20.25], [-0.95, 4.34, 20.23], [4.2, 1.33, 20.24], [2.5, 1.45, 21.25], [2.49, 4.32, 21.62], [3.23, 2.82, 22.51], [0.92, 1.4, 22.49], [3.34, 0.12, 22.5], [-0.04, 2.88, 22.77], [-2.49, 7.2, 6.66], [-0.73, 7.26, 6.8], [1.55, 0.06, 6.8], [1.66, 5.63, 6.8], [-0.0, 5.76, 7.69], [4.98, 0.0, 8.04], [0.77, 7.09, 9.04], [-1.54, 5.75, 9.04], [0.78, 4.42, 9.04], [-2.49, 7.2, 9.9], [-0.0, 5.76, 10.46], [-3.25, 5.89, 11.29], [-0.98, 7.2, 11.29], [-3.25, 8.51, 11.29], [-0.0, 8.64, 12.11], [-2.49, 7.2, 12.7], [-1.74, 5.63, 13.53], [-1.51, 8.64, 13.53], [0.76, 7.33, 13.53], [-0.0, 5.76, 14.35], [-0.0, 8.64, 14.94], [-0.76, 4.45, 15.76], [1.51, 5.76, 15.76], [-0.76, 7.07, 15.76], [-2.49, 7.2, 16.59], [-0.0, 5.76, 17.18], [-1.73, 8.5, 17.99], [-4.0, 7.21, 17.99], [-1.74, 5.88, 17.99], [4.99, 0.0, 18.82], [-2.49, 7.2, 19.39], [-0.77, 7.28, 20.26], [1.56, 0.01, 20.26], [1.72, 5.64, 20.25], [0.01, 5.74, 21.26], [0.01, 8.62, 21.58], [0.76, 7.14, 22.48], [-1.56, 5.69, 22.5], [0.82, 4.43, 22.51], [-2.49, 7.2, 22.6], [4.99, 2.88, 6.66], [6.75, 2.94, 6.8], [4.05, 4.38, 6.8], [9.14, 1.32, 6.8], [7.48, 1.44, 7.69], [7.48, 4.32, 8.04], [8.24, 2.78, 9.04], [5.94, 1.43, 9.04], [8.25, 0.11, 9.04], [4.98, 2.88, 9.9], [7.48, 1.44, 10.46], [4.23, 1.57, 11.29], [6.5, 2.88, 11.29], [4.23, 4.19, 11.29], [7.48, 4.32, 12.11], [4.99, 2.88, 12.7], [5.74, 1.31, 13.53], [5.97, 4.32, 13.53], [8.23, 3.01, 13.53], [7.48, 1.44, 14.35], [7.48, 4.32, 14.94], [6.72, 0.13, 15.76], [8.99, 1.44, 15.76], [6.72, 2.75, 15.76], [4.99, 2.88, 16.59], [7.48, 1.44, 17.18], [5.75, 4.19, 17.99], [3.47, 2.89, 17.99], [5.74, 1.57, 17.98], [7.48, 4.31, 18.82], [4.97, 2.88, 19.4], [6.71, 2.99, 20.2], [4.03, 4.33, 20.25], [9.2, 1.32, 20.2], [7.48, 1.44, 21.18], [7.47, 4.32, 21.57], [8.19, 2.81, 22.41], [5.94, 1.37, 22.41], [8.31, 0.14, 22.41], [5.0, 2.85, 22.72], [2.49, 7.2, 6.66], [4.26, 7.26, 6.8], [6.54, 0.06, 6.8], [6.65, 5.63, 6.8], [4.98, 5.76, 7.69], [9.97, 0.0, 8.04], [5.75, 7.09, 9.04], [3.44, 5.75, 9.04], [5.76, 4.42, 9.04], [2.49, 7.2, 9.9], [4.99, 5.76, 10.46], [1.74, 5.89, 11.29], [4.01, 7.2, 11.29], [1.74, 8.51, 11.29], [4.99, 8.64, 12.11], [2.49, 7.2, 12.7], [3.25, 5.63, 13.53], [3.47, 8.64, 13.53], [5.74, 7.33, 13.53], [4.99, 5.76, 14.35], [4.99, 8.64, 14.94], [4.23, 4.45, 15.76], [6.5, 5.76, 15.76], [4.23, 7.07, 15.76], [2.49, 7.2, 16.59], [4.99, 5.76, 17.18], [3.25, 8.5, 17.98], [0.98, 7.2, 17.99], [3.24, 5.88, 17.99], [9.97, 0.0, 18.82], [2.5, 7.18, 19.4], [4.23, 7.29, 20.23], [6.52, 0.0, 20.2], [6.7, 5.66, 20.26], [4.97, 5.76, 21.25], [0.01, 0.01, 21.58], [5.7, 7.14, 22.5], [3.43, 5.7, 22.51], [5.81, 4.42, 22.48], [2.52, 7.22, 22.77], [1.09, 8.35, 47.1], [7.51, 1.35, 45.55], [3.23, 7.93, 44.0], [1.09, 8.35, 40.91], [7.51, 1.36, 39.36], [3.23, 7.94, 37.81], [1.09, 8.35, 34.73], [7.51, 1.36, 33.18], [3.23, 7.94, 31.63], [1.1, 8.39, 28.51], [7.49, 1.37, 26.92], [3.19, 7.89, 25.42], [-2.47, 7.12, 47.1], [3.95, 0.12, 45.55], [-0.33, 6.7, 44.0], [-2.47, 7.12, 40.91], [3.94, 0.13, 39.36], [-0.33, 6.7, 37.81], [-2.47, 7.12, 34.73], [3.94, 0.13, 33.18], [-0.33, 6.7, 31.63], [-2.47, 7.13, 28.54], [3.93, 0.12, 26.98], [-0.33, 6.71, 25.45], [0.38, 4.65, 47.1], [1.81, 6.29, 45.55], [2.51, 4.23, 44.0], [0.38, 4.65, 40.91], [1.81, 6.29, 39.36], [2.52, 4.24, 37.81], [0.38, 4.65, 34.73], [1.81, 6.29, 33.18], [2.52, 4.24, 31.63], [0.35, 4.64, 28.56], [1.77, 6.26, 27.04], [2.51, 4.25, 25.48], [3.94, 5.88, 47.1], [5.37, 7.52, 45.55], [6.08, 5.47, 44.0], [3.94, 5.88, 40.91], [5.37, 7.53, 39.36], [6.08, 5.47, 37.81], [3.94, 5.88, 34.73], [5.37, 7.53, 33.18], [6.08, 5.47, 31.63], [3.93, 5.92, 28.56], [5.38, 7.53, 26.97], [6.07, 5.48, 25.45], [6.79, 3.41, 47.1], [-1.75, 5.05, 45.55], [-1.05, 3.0, 44.0], [6.79, 3.42, 40.91], [-1.75, 5.06, 39.36], [-1.04, 3.0, 37.81], [6.79, 3.42, 34.73], [-1.75, 5.06, 33.18], [-1.04, 3.0, 31.63], [6.81, 3.4, 28.5], [-1.76, 5.09, 26.97], [-0.98, 3.01, 25.42], [-0.33, 0.95, 47.1], [1.1, 2.59, 45.55], [1.8, 0.53, 44.0], [-0.33, 0.95, 40.91], [1.1, 2.59, 39.36], [1.81, 0.54, 37.81], [-0.33, 0.95, 34.73], [1.1, 2.59, 33.18], [1.81, 0.54, 31.63], [-0.37, 0.95, 28.5], [1.15, 2.58, 27.03], [1.8, 0.55, 25.45], [3.23, 2.18, 47.1], [4.66, 3.82, 45.55], [5.36, 1.77, 44.0], [3.23, 2.18, 40.91], [4.66, 3.83, 39.36], [5.37, 1.77, 37.81], [3.23, 2.18, 34.73], [4.66, 3.83, 33.18], [5.37, 1.77, 31.63], [3.25, 2.18, 28.56], [4.64, 3.88, 27.03], [5.33, 1.84, 25.43]], "relaxed_positions_A": [[-0.0, 2.88, 6.66], [1.77, 2.94, 6.8], [-0.94, 4.38, 6.8], [4.15, 1.32, 6.8], [2.49, 1.44, 7.69], [2.49, 4.32, 8.04], [3.26, 2.78, 9.04], [0.95, 1.43, 9.04], [3.27, 0.11, 9.04], [-0.0, 2.88, 9.9], [2.49, 1.44, 10.46], [-0.76, 1.57, 11.29], [1.51, 2.88, 11.29], [-0.76, 4.19, 11.29], [2.49, 4.32, 12.11], [0.0, 2.88, 12.7], [0.76, 1.31, 13.53], [0.98, 4.32, 13.53], [3.25, 3.01, 13.53], [2.49, 1.44, 14.35], [2.49, 4.32, 14.94], [1.74, 0.13, 15.76], [4.01, 1.44, 15.76], [1.74, 2.75, 15.76], [0.0, 2.88, 16.59], [2.49, 1.44, 17.18], [0.77, 4.19, 17.99], [-1.51, 2.88, 17.99], [0.76, 1.56, 17.99], [2.49, 4.32, 18.83], [0.01, 2.89, 19.39], [1.73, 2.98, 20.25], [-0.95, 4.33, 20.23], [4.2, 1.33, 20.23], [2.5, 1.45, 21.24], [2.49, 4.32, 21.6], [3.22, 2.82, 22.49], [0.92, 1.39, 22.47], [3.34, 0.12, 22.48], [-0.03, 2.88, 22.7], [-2.49, 7.2, 6.66], [-0.73, 7.26, 6.8], [1.55, 0.06, 6.8], [1.66, 5.63, 6.8], [-0.0, 5.76, 7.69], [4.98, 0.0, 8.04], [0.77, 7.09, 9.04], [-1.54, 5.75, 9.04], [0.78, 4.42, 9.04], [-2.49, 7.2, 9.9], [-0.0, 5.76, 10.46], [-3.25, 5.89, 11.29], [-0.98, 7.2, 11.29], [-3.25, 8.51, 11.29], [0.0, 8.64, 12.11], [-2.49, 7.2, 12.7], [-1.74, 5.63, 13.53], [-1.51, 8.64, 13.53], [0.76, 7.33, 13.53], [0.0, 5.76, 14.35], [0.0, 8.64, 14.94], [-0.76, 4.45, 15.76], [1.51, 5.76, 15.76], [-0.76, 7.07, 15.76], [-2.49, 7.2, 16.59], [0.0, 5.76, 17.18], [-1.73, 8.5, 18.0], [-4.01, 7.21, 17.99], [-1.74, 5.88, 17.99], [4.99, 0.0, 18.81], [-2.49, 7.2, 19.38], [-0.77, 7.29, 20.25], [1.55, 0.01, 20.25], [1.72, 5.64, 20.25], [0.01, 5.75, 21.24], [0.01, 8.63, 21.56], [0.75, 7.14, 22.47], [-1.56, 5.69, 22.48], [0.83, 4.43, 22.5], [-2.49, 7.2, 22.54], [4.99, 2.88, 6.66], [6.75, 2.94, 6.8], [4.05, 4.38, 6.8], [9.14, 1.32, 6.8], [7.48, 1.44, 7.69], [7.48, 4.32, 8.04], [8.24, 2.78, 9.04], [5.94, 1.43, 9.04], [8.25, 0.11, 9.04], [4.98, 2.88, 9.9], [7.48, 1.44, 10.46], [4.23, 1.57, 11.29], [6.5, 2.88, 11.29], [4.23, 4.19, 11.29], [7.48, 4.32, 12.11], [4.99, 2.88, 12.7], [5.74, 1.31, 13.53], [5.97, 4.32, 13.53], [8.23, 3.01, 13.53], [7.48, 1.44, 14.35], [7.48, 4.32, 14.94], [6.72, 0.13, 15.76], [8.99, 1.44, 15.76], [6.72, 2.75, 15.76], [4.99, 2.88, 16.59], [7.48, 1.44, 17.18], [5.75, 4.19, 17.99], [3.47, 2.88, 18.0], [5.73, 1.57, 17.98], [7.48, 4.31, 18.81], [4.98, 2.88, 19.38], [6.72, 2.99, 20.2], [4.03, 4.32, 20.25], [9.2, 1.33, 20.2], [7.48, 1.44, 21.18], [7.47, 4.32, 21.56], [8.19, 2.81, 22.42], [5.94, 1.37, 22.42], [8.31, 0.14, 22.42], [4.99, 2.86, 22.66], [2.49, 7.2, 6.66], [4.26, 7.26, 6.8], [6.54, 0.06, 6.8], [6.65, 5.63, 6.8], [4.98, 5.76, 7.69], [9.97, 0.0, 8.04], [5.75, 7.09, 9.04], [3.44, 5.75, 9.04], [5.76, 4.42, 9.04], [2.49, 7.2, 9.9], [4.99, 5.76, 10.46], [1.74, 5.89, 11.29], [4.01, 7.2, 11.29], [1.74, 8.51, 11.29], [4.99, 8.64, 12.11], [2.49, 7.2, 12.7], [3.25, 5.63, 13.53], [3.47, 8.64, 13.53], [5.74, 7.33, 13.53], [4.99, 5.76, 14.35], [4.99, 8.64, 14.94], [4.23, 4.45, 15.76], [6.5, 5.76, 15.76], [4.23, 7.07, 15.76], [2.49, 7.2, 16.59], [4.99, 5.76, 17.18], [3.25, 8.5, 17.98], [0.97, 7.2, 17.99], [3.24, 5.88, 18.0], [9.96, 0.0, 18.81], [2.5, 7.19, 19.39], [4.23, 7.29, 20.23], [6.52, 0.0, 20.21], [6.7, 5.66, 20.25], [4.97, 5.76, 21.24], [0.0, 0.01, 21.57], [5.7, 7.14, 22.48], [3.43, 5.7, 22.49], [5.81, 4.42, 22.47], [2.51, 7.22, 22.7], [1.09, 8.35, 47.1], [7.5, 1.36, 45.56], [3.22, 7.94, 44.01], [1.09, 8.35, 40.92], [7.5, 1.36, 39.37], [3.23, 7.94, 37.82], [1.09, 8.35, 34.73], [7.5, 1.36, 33.19], [3.23, 7.94, 31.64], [1.09, 8.37, 28.53], [7.5, 1.36, 26.97], [3.21, 7.91, 25.43], [-2.47, 7.12, 47.1], [3.94, 0.12, 45.56], [-0.34, 6.7, 44.01], [-2.47, 7.12, 40.92], [3.94, 0.13, 39.37], [-0.33, 6.71, 37.82], [-2.47, 7.12, 34.73], [3.94, 0.13, 33.19], [-0.33, 6.71, 31.64], [-2.47, 7.12, 28.55], [3.93, 0.11, 26.98], [-0.32, 6.7, 25.44], [0.38, 4.65, 47.1], [1.81, 6.29, 45.56], [2.51, 4.24, 44.01], [0.38, 4.65, 40.92], [1.81, 6.3, 39.37], [2.52, 4.24, 37.82], [0.38, 4.65, 34.73], [1.81, 6.3, 33.19], [2.52, 4.24, 31.64], [0.36, 4.64, 28.57], [1.78, 6.27, 27.03], [2.52, 4.24, 25.47], [3.94, 5.89, 47.1], [5.37, 7.52, 45.56], [6.07, 5.47, 44.01], [3.94, 5.89, 40.92], [5.37, 7.53, 39.37], [6.08, 5.47, 37.82], [3.94, 5.89, 34.73], [5.37, 7.53, 33.19], [6.08, 5.47, 31.64], [3.94, 5.9, 28.57], [5.38, 7.52, 26.98], [6.07, 5.47, 25.44], [6.79, 3.42, 47.1], [-1.75, 5.06, 45.56], [-1.05, 3.0, 44.01], [6.79, 3.42, 40.92], [-1.76, 5.06, 39.37], [-1.04, 3.01, 37.82], [6.79, 3.42, 34.73], [-1.76, 5.06, 33.19], [-1.04, 3.01, 31.64], [6.81, 3.41, 28.53], [-1.76, 5.08, 26.98], [-1.0, 3.01, 25.44], [-0.34, 0.95, 47.1], [1.09, 2.59, 45.56], [1.8, 0.54, 44.01], [-0.33, 0.95, 40.92], [1.09, 2.6, 39.37], [1.8, 0.54, 37.82], [-0.33, 0.95, 34.73], [1.09, 2.6, 33.19], [1.8, 0.54, 31.64], [-0.36, 0.93, 28.52], [1.13, 2.58, 27.03], [1.81, 0.55, 25.44], [3.23, 2.18, 47.1], [4.66, 3.82, 45.56], [5.36, 1.77, 44.01], [3.23, 2.19, 40.92], [4.65, 3.83, 39.37], [5.37, 1.77, 37.82], [3.23, 2.19, 34.73], [4.65, 3.83, 33.19], [5.37, 1.77, 31.64], [3.25, 2.17, 28.57], [4.65, 3.86, 27.02], [5.35, 1.8, 25.44]], "largest_force_eV_per_A": 0.07}, "run_times": ["structure search with the learned potential PET-MAD and D3 (244 atoms): 641 s on 16 vCPUs (AMD EPYC).", "r²SCAN+rVV10 potentials and edges of a bulk crystal in our DFT code, 2 runs (3 to 10 atoms): 3 to 5 s each on 16 vCPUs (AMD EPYC).", "HSE06 band edges of a bulk crystal in our DFT code, 2 runs (3 to 10 atoms): 6 to 7 s each on 16 vCPUs (AMD EPYC).", "r²SCAN+rVV10 relaxation of a slab in our DFT code, 3 runs (84 to 244 atoms): 77 to 1,288 s each on 16 vCPUs (AMD EPYC).", "r²SCAN+rVV10 single point of a slab in our DFT code (244 atoms): 852 s on 60 vCPUs (Intel Xeon).", "r²SCAN+rVV10 single point of a slab in our DFT code, 2 runs (84 to 160 atoms): 163 to 264 s each on 16 vCPUs (AMD EPYC, Intel Xeon)."]}